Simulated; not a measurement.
{"what": "One Ar atom of 50 eV hits bare Si₀.₅Ge₀.₅(100), with buckled dimers (p(2×2)), at 30° from the normal, as an ion from a plasma would", "aimed_at": "point 1 of an evenly scattered sequence, travelling at 198° from the x axis", "series": "Other records change one of the energy, the projectile, the angle, the aim and the surface.", "method": "Born–Oppenheimer dynamics on r²SCAN forces from plane-wave PAW DFT in VASP, at a cutoff of 400 eV, with the PAW files Si_GW, Ge_d, H_GW and Ar_GW, the Γ point, Gaussian smearing of 0.08 eV and no dipole correction. Our script moved the atoms by velocity Verlet, with a varying time step. The slab was relaxed in r²SCAN, to forces of 0.04 eV/Å, and starts at rest, with no thermal or zero-point motion. The Ar arrives as a neutral atom with 50 eV far from the surface, and stands for an ion that has been neutralised on its way in. The atoms at the slab's back are on weak springs, with friction and a mass of at least 16 daltons, so that they take up the shock as a deep solid would. Atoms over 6.3 Å to the side of the first contact have a weaker friction, which takes up what would have spread sideways, unless the projectile has touched them or they're off their sites. Spin-polarised states are tried as atoms come loose. They're also tried every 70 steps while a bond is broken. From 334 fs on, up to 32 more trials come every four steps while a recoil of B, C, N, O, S, Se, Mo or W that has been torn from its bonds has no moment, or has come back with a high spin (when a lower one is tried), and up to 20 of them every ten steps while a bond is broken and there's no spin. A torn recoil counts as loose. If a trial's state is lower, and the atom or group that gains the moment is loose, that gets the difference back as motion, having been pulled back by too high a state. Otherwise the difference is lost. Whatever comes clear of the slab is taken out of the cell, and its energy is corrected for the rest of its way by calculating it and the slab apart. The run ends 60 fs after the last atom had 1 eV or was on its way out, or at a limit of time or steps. It goes on for up to 510 fs after the hardest collision while a halogen, or a projectile heavier than He, is driven in and most of the energy is potential, since it may then rebound. This one first stopped at 208 fs, and was continued in case a displaced atom had been slow only at its turning point. If a bond has changed, an atom other than H is over 2 Å from its place, or the slab has gained or lost an atom, it's then relaxed with its back held, which is a sudden quench.", "surface": "The slab was cut from the bulk crystal, with 7 atomic layers and an H-capped back. The lowest 2 layers and their H are held. The alloy is one random arrangement, with each layer half Ge and every dimer Si–Ge, whereas Ge gathers at a real face. For this impact it was repeated sideways, to 2 times the area. The cell is Ge₅₆Si₅₆H₃₂, over 245 Å², and 9.5 Å thick. Here only 64 atoms count as its back, and the rest are free.", "known_errors": "This is one trajectory, and no yield or mean. The first collision changes smoothly with the aim and the energy, but what leaves and what damage stays can change wholly with a shift of a few tenths of an Å, as a real surface's vibrations would bring. The surface is undamaged, where one under a plasma is soon disordered. The electrons stay in their ground state, so an ion's neutralisation energy and any heating of the electrons are left out. Along the part of its path that lies no more than 1 Å outside the slab, Lindhard and Scharff's formula puts the projectile's loss to them at 3.1 eV (6% of its energy), which is only a rough guide for so slow an atom. The usual cells' sizes and frictions were tested with the learned potential NEP89 and a ZBL repulsion, on 780 impacts of Ar at 25 to 75 eV on 13 surfaces, against cells of about 800 to 1,500 atoms, which for the amorphous ones were wider but no deeper. The projectile's fate was the same in 97%, and the energy that it kept differed by a mean 0.4% of the impact's. Where either cell lost an atom off its top, both lost as many in about 70%. The counts of broken bonds differed by 28% of their mean. This sort of impact hasn't been checked against measurements.", "depths": "Depths count down from the host's top, which is the highest atom of its own elements in the slab at rest, outside any loose molecule, and are negative above that. Bonds are judged by distance.", "first_atoms_near_the_line_of_flight_in_r²SCAN": [{"atom": "Ge", "depth_Å": 0.0, "off_the_line_by_Å": 1.08, "bonded_to": "2 Ge and 1 Si", "its_shortest_bond_Å": 2.46, "Bader_charge_e": 0.07}, {"atom": "Ge", "depth_Å": 1.46, "off_the_line_by_Å": 0.77, "bonded_to": "3 Ge and 1 Si", "its_shortest_bond_Å": 2.35, "Bader_charge_e": -0.14}, {"atom": "Ge", "depth_Å": 3.1, "off_the_line_by_Å": 0.93, "bonded_to": "3 Ge and 1 Si", "its_shortest_bond_Å": 2.39, "Bader_charge_e": -0.21}, {"atom": "Ge", "depth_Å": 4.57, "off_the_line_by_Å": 0.64, "bonded_to": "1 Ge and 3 Si", "its_shortest_bond_Å": 2.37, "Bader_charge_e": -0.37}], "outcome_in_r²SCAN": "The Ar is reflected, and keeps 29.79 eV (59.6% of its energy). Nothing else leaves within 532 fs. Once relaxed, atoms of the slab that have moved by over 1 Å: 2 Ge and 1 Si (the deepest began 0.9 Å beneath the host's top). The furthest move is 2.88 Å. Bonds between its remaining atoms that are broken: 1 Ge–Ge and 1 Ge–Si. New ones: 2 Ge–Ge, 2 Ge–Si and 1 Si–Si (2.42 to 2.71 Å).", "the_trajectory_in_r²SCAN": {"fs": 532, "steps": 269, "the_projectile's_greatest_depth_Å": -0.27, "its_closest_approaches_Å": {"Ge": 1.5, "Si": 1.88}, "falls_to_a_lower_electronic_state": ["0.22 eV at 80 fs", "0.01 eV at 337 fs", "0.03 eV at 475 fs"], "what_came_clear": [{"what": "Ar", "through": "the top", "clear_after_fs": 148, "kinetic_energy_far_away_eV": 29.79, "degrees_from_the_normal": 69, "turned_by_degrees": 92, "cost_of_the_rest_of_its_way_when_taken_out_eV": -0.01}], "greatest_kinetic_energy_of_one_of_the_slab's_atoms_eV": {"Si": {"in_the_trajectory": 2.09, "from_a_head-on_collision_of_two_free_atoms": 48.48}, "Ge": {"in_the_trajectory": 13.06, "from_a_head-on_collision_of_two_free_atoms": 45.79}}, "where_the_energy_is_at_the_end_eV": {"the_motion_of_all_that_left": 29.79, "the_motion_of_all_that_stayed": 5.07, "potential_energy": 8.75, "taken_up_by_friction": 6.38, "lost_in_changes_of_electronic_state": 0.26, "lost_by_the_total's_error": -0.26}, "some_steps": {"columns": ["fs", "the projectile's depth, Å", "its kinetic energy, eV", "its nearest atom, Å", "the slab's kinetic energy, eV", "the potential energy, eV"], "rows": [[0.8, -3.59, 50.0, "Ge 3.86", 0.0, 0.0], [5.0, -3.03, 49.88, "Ge 3.24", 0.0, 0.12], [9.2, -2.47, 49.23, "Ge 2.64", 0.0, 0.78], [13.5, -1.91, 46.71, "Ge 2.07", 0.04, 3.28], [17.9, -1.36, 38.79, "Ge 1.62", 0.72, 10.49], [20.9, -1.06, 30.55, "Ge 1.50", 3.86, 15.7], [23.0, -0.9, 28.92, "Ge 1.57", 7.88, 13.21], [28.5, -0.61, 30.15, "Ge 2.09", 12.99, 6.85], [56.1, -0.4, 28.94, "Si 2.33", 14.5, 6.61], [83.8, -1.22, 28.82, "Ge 2.52", 10.36, 10.67], [116.4, -2.51, 29.61, "Ge 3.20", 7.04, 13.04], [143.6, -3.65, 29.77, "Ge 3.97", 5.75, 13.9], [186.6, null, null, null, 3.87, 15.07], [522.6, null, null, null, 4.86, 9.11]]}}, "the_hardest_collision": {"about": "The step with the greatest force on the projectile, before anything had left. Its potential energy counts from the slab at rest and the projectile far away, and is a single point in each method on r²SCAN's structures. ", "fs": 20.9, "depth_Å": -1.06, "nearest_atom": "Ge", "distance_Å": 1.5, "r²SCAN_force_eV_per_Å": 54.0, "the_projectile's_kinetic_energy_eV": 30.55, "potential_energy_eV": {"r²SCAN": 15.7, "r²SCAN+rVV10": 15.55, "PBEsol": 14.96, "RPBE": 16.1}, "the_methods'_spread": "1.14 eV, which is 2% of the impact's energy"}, "afterwards": {"about": "The slab was relaxed in r²SCAN to forces of 0.07 eV/Å, which can leave a few tenths of an eV of strain. The lasting energy is that of this slab, and of each atom or group that was taken out, relaxed and at rest, over the untouched slab's and the free projectile's. The other methods' are single points on r²SCAN's structures. One k-point couples the damage to its periodic images, so each method's value includes +0.66 eV, by which a shifted 2×2 mesh changes r²SCAN's on the same structures. Each atom's places are those of its periodic image that began nearest the first contact, which needn't be the one that was pushed.", "lasting_energy_eV (negative is downhill)": {"r²SCAN": 3.33, "r²SCAN+rVV10": 3.25, "PBEsol": 2.54, "RPBE": 2.94}, "methods_on_its_sign": "they agree", "starting_places_with_no_like_atom_within_1_Å": "2 Ge and 1 Si", "the_furthest_moves_of_over_1_Å": ["Si from -2.26 2.05 -0.95 to -3.43 4.66 -0.71", "Ge from -0.47 0.65 0.00 to -1.39 2.15 -0.79", "Ge from -5.33 -0.61 -0.01 to -4.59 -0.32 -0.98"]}, "starting_structure": {"about": "36 atoms at and beneath the first contact, relaxed in r²SCAN. All places are in Cartesian Å, with x and y from the aim, and z from the host's top. The line of flight crosses x = y = 0 at z = 1.96.", "cell": [[11.067, 11.067, 0.0], [-11.067, 11.067, 0.0], [0.0, 0.0, 23.5]], "r²SCAN_gap_on_these_k-points_eV": 0.59, "atoms": ["Ge -0.47 0.65 0.00", "Ge 5.74 -0.61 -0.01", "Ge -5.33 -0.61 -0.01", "Ge 0.20 5.04 -0.07", "Ge 0.20 -6.02 -0.07", "Si 2.00 3.64 -0.92", "Si -3.51 -1.97 -0.94", "Si -2.26 2.05 -0.95", "Si 3.27 -3.50 -0.97", "Ge -4.41 1.23 -1.45", "Ge 6.66 1.23 -1.45", "Ge -1.35 -1.20 -1.46", "Ge 4.16 4.36 -1.48", "Si 1.19 -4.32 -1.54", "Si 1.19 6.74 -1.54", "Ge 1.24 1.53 -1.72", "Si 4.11 -1.46 -1.75", "Si -1.43 4.09 -1.74", "Si -4.31 -4.00 -1.75", "Ge -0.06 -2.76 -2.89", "Ge 5.37 2.75 -2.92", "Si 2.69 0.03 -2.97", "Ge -2.88 0.03 -3.10", "Ge 2.64 5.56 -3.13", "Ge 2.64 -5.50 -3.13", "Si -0.13 2.80 -3.23", "Si 5.42 -2.75 -3.23", "Si 1.32 -1.35 -4.30", "Ge -1.52 -4.12 -4.38", "Si 4.00 1.40 -4.41", "Si -1.47 1.39 -4.48", "Ge -4.31 -1.32 -4.57", "Ge 1.24 4.17 -4.58", "Ge -0.07 -0.02 -5.75", "Ge 2.66 -2.71 -5.78", "Si 2.70 2.79 -5.85"]}, "run_times": ["r²SCAN relaxation in VASP (144 atoms): 4,425 s on 32 vCPUs (AMD EPYC).", "single points of a free atom or molecule in VASP, in several spin states (r²SCAN) (1 atoms): 32 s on 16 vCPUs (AMD EPYC).", "a leg of a r²SCAN trajectory in VASP, 8 runs (145 atoms): 3,233 to 8,199 s each on 32 vCPUs (AMD EPYC, Intel Xeon).", "r²SCAN relaxation in VASP, after an impact, 2 runs (144 atoms): 3,986 to 12,868 s each on 32 vCPUs (AMD EPYC, Intel Xeon).", "single points in VASP (r²SCAN, r²SCAN+rVV10, PBEsol, RPBE), 3 runs (144 to 145 atoms): 411 to 1,728 s each on 32 vCPUs (AMD EPYC, Intel Xeon).", "single points of a free atom or molecule in VASP, in several spin states (r²SCAN, r²SCAN+rVV10, PBEsol, RPBE) (1 atoms): 54 s on 16 vCPUs (AMD EPYC).", "single point in VASP (r²SCAN), 2 runs (144 atoms): 580 to 846 s each on 32 vCPUs (AMD EPYC, Intel Xeon).", "r²SCAN single point in VASP, with Bader's charges by critic2 (144 atoms): 305 s on 32 vCPUs (AMD EPYC)."]}